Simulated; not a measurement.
{"capacitor": "A film of polar (Pca2₁) HfO₂ (001), 8 cation planes thick, at the polar bulk's lattice, between Mo(110) electrodes, polarised upwards, with one O moved from the film's outermost layer into the electrode at the top face", "model": "It's a periodic stack at 0 K, which starts as one domain with abrupt, coherent interfaces, though the search may move their outermost anions. One slab of the electrode joins the film's top to the next image's bottom, which shorts the capacitor. The cell's area is 78.5 Å², each plane has 6 of the film's cations, and the electrodes are strained onto it. Unless a change is named, the film starts stoichiometric, with each face ending in half of a plane of O, one for each outermost cation. Polarisation is counted from the cubic fluorite's, with every O kept between its two planes of cations.", "method": "Plane-wave PAW DFT in VASP 6.6.1 at 520 eV, with 2 irreducible k-points, Gaussian smearing of 0.15 eV and no spin. For each face the learned potential PET-MAD proposed structures, from a basin-hopping search of the registry and the outermost atoms' places, at one orientation of the electrode. Where it found several low ones, they were ranked by three DFT steps each, in a film of 6 cation planes whose middle was held as in the bulk. The whole stack's atoms and its third cell vector were then relaxed in r²SCAN+rVV10, with PET-MAD proposing the steps. Every other method is a single point on that structure. In that relaxed stack PET-MAD tried 18 anions to take and 24 places for the atom. After three DFT steps its best starts had 0.00 eV and 0.18 eV over the one that was relaxed in r²SCAN+rVV10, as a neutral cell. The defect repeats every 79 Å² (1.3×10¹⁴ cm⁻²), with its nearest image 5.2 Å away. A defect can trade electrons with the electrodes, and a charged one is then a sheet of charge, which can cost more than a dilute one would. No atom enters or leaves the cell. Where atoms took each other's sites, the defect is given where it ended. The emptied site is carried with the cation planes beside it. The bands' shifts are those of the electrostatic potential at the cations. A barrier is the distance from the Fermi level to the film's band edge, extrapolated to its outermost cations along the straight line of the electrostatic potential at its middle's atoms, whose slope is the field. In a polar (001) fluorite that line is fitted with a tail from each face, which falls to 31% a plane, so its field is the one that the middle would have without the faces' distortions. r²SCAN+rVV10's edges are those of a crystal that repeats the film's middle, on a Γ-centred mesh and without spin–orbit coupling. A layer's offset is null where it lacks a fifth or more of the bulk's anions. The outermost layer has the O on both sides of the outermost cations.", "known_errors": "Against measurements of which electrode takes more oxygen from Hf₀.₅Zr₀.₅O₂, three of four pairs are in the right order, which just misses our mark. TiN rightly comes before RuO₂, Mo and Pt, but W wrongly comes after Pt, by 0.3 eV (9%). Faces of nearly the same energy can have very different barriers, and the search can miss a lower one. Between HfO₂, Hf₀.₅Zr₀.₅O₂ and ZrO₂ on one electrode, beyond the usual shift between those films, 30% of the barriers differed by over 0.25 eV (14% of their mean), and the worst by 2.5 eV, which can reverse the change on switching. So such a difference may come from the face that was found, and not from the film or electrode.", "numerical_checks": "The relaxation took 5 DFT points, and left a largest force of 0.024 eV/Å. A single point with spin ended with no moment over 0.05 µB.", "doubts": ["Some of these results are doubtful; see the notes after them."], "the_film's_bulk": {"lattice": "stress-free", "atoms_in_its_cell": 12, "that_cell's_r²SCAN+rVV10_edges_A": [5.221, 5.012, 5.035], "angles_deg": [90.0, 90.0, 90.0], "gaps_eV": {"r²SCAN+rVV10": 4.95, "PBEsol": 4.36, "LDA": 4.28, "RPBE": 4.54, "TASK": 5.82, "HSE06": 6.12}, "the_polar_phase's_r²SCAN+rVV10_polarisation_across_the_film_uC_per_cm2": 54.8, "its_PBEsol_optical_permittivity": 5.0}, "the_electrodes": {"crystal": "bcc Mo", "face": "Mo(110)", "r²SCAN+rVV10_bulk_a_b_c_A": [3.14, 3.14, 3.14], "principal_strains_to_fit_the_film_percent": [2.1, 0.3], "atomic_planes": 5, "atoms_in_its_first_plane": {"Mo": 11}}, "energy_to_make_it_eV": {"r²SCAN+rVV10": 2.66, "PBEsol": 2.42, "LDA": 2.2, "RPBE": 2.91, "the_methods_agree_in_sign": "yes", "PBEsol_on_a_finer_k-mesh": 2.29}, "without_the_defect": {"outcome": "It stays polar, with 105% of the bulk's polarisation across its middle.", "r²SCAN+rVV10_barriers_at_the_bottom_and_top_eV": {"for_electrons": [1.94, 2.37], "for_holes": [3.05, 2.61]}, "r²SCAN+rVV10_upward_field_MV_per_cm": 2.5}, "r²SCAN+rVV10_surroundings": {"the_emptied_site": {"height_above_the_bottom_cation_plane_A": 17.98, "its_nearest_atoms_before_A": "Hf 2.01; Hf 2.06; Mo 2.07; O 2.53; O 2.58; O 2.77; O 2.86", "and_after_A": "O 1.77; O 1.88; Mo 2.02; Hf 2.03; Hf 2.07; O 2.49"}, "the_moved_or_added_atom": {"height_above_the_bottom_cation_plane_A": 21.02, "its_nearest_atoms_A": "Mo 2.01; Mo 2.05; Mo 2.10; Mo 2.20; Mo 2.23; Mo 2.65", "Bader_charge_e": -1.15, "depth_past_the_electrode's_first_plane_of_metal_A": 1.04}, "electrons_that_the_electrode's_own_atoms_gain_at_the_bottom_and_top_by_Bader": [0.03, -0.68], "cation_planes_from_the_bottom": {"height_A": [0.0, 2.49, 5.02, 7.53, 10.05, 12.56, 15.06, 17.5], "cations'_offset_above_their_layer's_anions_A": [null, 0.27, 0.29, 0.29, 0.29, 0.3, 0.3, null], "that_offset_in_the_bulk_A": [0.29, 0.29, 0.29, 0.29, 0.29, 0.29, 0.29, 0.29], "states_at_the_Fermi_level_per_eV_and_cation": [0.1, 0.0057, 0.00029, 2.3e-05, 5.3e-05, 0.00072, 0.01, 0.2], "cations'_mean_Bader_charge_e": [2.44, 2.66, 2.66, 2.66, 2.66, 2.66, 2.65, 2.19], "that_offset_without_the_defect_A": [null, 0.29, 0.3, 0.3, 0.3, 0.31, 0.31, null], "the_defect's_shift_of_the_bands_against_the_Fermi_level_eV": [-0.04, -0.09, -0.14, -0.18, -0.24, -0.29, -0.36, -0.15]}}, "r²SCAN+rVV10_structure": {"formula": "O96Hf48Mo55", "cell_A": [[5.221, 0.0, 0.0], [0.0, 15.035, 0.0], [-0.634, 1.304, 31.57]], "only_these_atoms_are_printed": "those within 4.5 Å of the defect", "the_emptied_site_x_y_z_A": [3.4, 1.74, 17.98], "atoms_x_y_z_A": "Hf 5.07 14.84 15.05; Hf 2.49 2.64 15.10; O 0.94 1.44 15.68; O 3.72 1.10 16.24; O 3.89 13.56 16.32; O 3.89 3.59 16.40; O 1.35 13.96 16.42; O 1.29 3.84 16.46; Hf 0.00 2.33 17.33; Hf 2.70 5.06 17.43; Hf 0.17 7.65 17.44; O 4.75 5.70 17.50; Hf 2.79 14.83 17.62; O 2.12 6.99 17.62; O 1.68 1.39 18.25; Mo 4.95 5.39 19.52; Mo 2.35 7.39 19.72; Mo 0.84 0.25 19.95; Mo 3.15 1.75 19.98; Mo 3.85 13.99 20.06; Mo 4.47 8.44 20.09; Mo 1.69 9.96 20.10; Mo 2.78 4.41 20.13; Mo 0.30 3.06 20.15; O 0.17 6.64 21.02; Mo 3.64 6.50 22.18; Mo 4.66 0.99 22.20; Mo 1.29 5.15 22.21; Mo 4.16 3.72 22.23; Mo 0.39 10.63 22.25; Mo 3.23 9.27 22.27; Mo 0.98 7.98 22.35; Mo 5.12 5.84 24.41; Mo 2.28 7.21 24.42; Mo 4.66 8.57 24.44"}, "notes_on_the_results": {"doubts": ["Atoms near the defect ended up to 1.1 Å from their sites, so the energy includes their moving, and it may be spread over several sites."]}, "run_times": ["r²SCAN+rVV10 relaxation of the film's bulk crystal in VASP (12 atoms): 678 s on 32 vCPUs (AMD EPYC).", "r²SCAN+rVV10, PBEsol, LDA, RPBE, TASK band edges of the film's bulk crystal in VASP (12 atoms): 100 s on 32 vCPUs (AMD EPYC).", "HSE06 band edges of the film's bulk crystal in VASP (12 atoms): 1,671 s on 32 vCPUs (AMD EPYC).", "r²SCAN+rVV10 Berry phases and PBEsol optical permittivity of the film's bulk crystal in VASP (12 atoms): 1,045 s on 32 vCPUs (AMD EPYC).", "r²SCAN+rVV10 relaxation of an electrode's bulk crystal in VASP (2 atoms): 164 s on 16 vCPUs (AMD EPYC).", "search for an interface's structure with the learned potential PET-MAD, 2 runs (127 atoms): 603 to 804 s each on 32 vCPUs (AMD EPYC, Intel Xeon).", "first relaxation of a capacitor with the learned potential PET-MAD, 8 runs (163 to 199 atoms): 17 to 64 s each on 8 vCPUs (AMD EPYC, Intel Xeon).", "r²SCAN+rVV10 relaxation of a capacitor in VASP, with steps from PET-MAD, 11 runs (163 to 199 atoms): 1,180 to 5,031 s each on 32 vCPUs (AMD EPYC, Intel Xeon).", "search for a defect's site with the learned potential PET-MAD (199 atoms): 435 s on 32 vCPUs (Intel Xeon).", "r²SCAN+rVV10 single point of a capacitor in VASP, with Bader charges by critic2, 2 runs (199 atoms): 1,460 to 2,774 s each on 32 vCPUs (AMD EPYC).", "PBEsol, LDA, RPBE single points of a capacitor in VASP, 2 runs (199 atoms): 1,681 to 1,865 s each on 32 vCPUs (AMD EPYC).", "PBEsol single point of a capacitor in VASP, 2 runs (199 atoms): 1,427 to 1,647 s each on 32 vCPUs (AMD EPYC, Intel Xeon).", "r²SCAN+rVV10 single point of a capacitor with spin in VASP, 2 runs (199 atoms): 2,649 to 4,829 s each on 32 vCPUs (AMD EPYC).", "TASK single point of a capacitor in VASP (199 atoms): 1,909 s on 32 vCPUs (AMD EPYC).", "r²SCAN+rVV10 band edges and Berry phase of a crystal that repeats the film's middle in VASP (12 atoms): 92 s on 32 vCPUs (AMD EPYC)."]}